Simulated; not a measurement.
{"step": "CH2CHC(O)CHCHCCH* + O* → CHCHC(O)CHCHCCH* + OH*", "face": "Mo(110)", "method": "r²SCAN+rVV10 single points in two plane-wave PAW programs, our DFT code and VASP 6.6.1 (at 600 eV, mostly on its GW or hard potentials, with real-space projectors and from a rough start in RPBE), on a saddle and the minima on its two sides, as rev-vdW-DF2 made them from a learned potential's path. They share the slab of 64 atoms, the k-mesh and the smearing. Both values are without spin, so that they can be compared. rev-vdW-DF2 found no moment at the saddle, though r²SCAN may have a lower, magnetic state. The minima needn't be the lowest states of the reactants and products, and a star marks what is adsorbed. This tests the programs, and says nothing of the functional's own error.", "bonded": {"before": "C to 3 Mo (×2); C to 1 Mo (×4); O to 2 Mo; C to 2 Mo; O to 3 Mo", "top": "C to 3 Mo (×3); C to 1 Mo (×4); O to 3 Mo (×2); H to 1 Mo", "after": "C to 3 Mo (×3); C to 1 Mo (×4); O to 3 Mo (×2); H to 1 Mo"}, "top_above_the_minimum_before_it_eV": {"our DFT code": 1.259, "VASP": 1.252, "difference": "0.007 eV, 0.6% of their mean size"}, "top_above_the_minimum_after_it_eV": {"our DFT code": 0.394, "VASP": 0.388, "difference": "0.006 eV, 1.5% of their mean size"}, "run_times": ["r²SCAN+rVV10 single point on a slab in our DFT code, with a search for lower electronic states, 3 runs (79 atoms): 144 to 298 s each on 16 vCPUs (AMD EPYC, Intel Xeon)."]}